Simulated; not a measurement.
{"formula": "La7SnCl12", "space_group": "R-3", "property": "Bader charges", "method": {"name": "r²SCAN+rVV10, with Bader's analysis of the density", "program": "our DFT code", "known_error": "In our tests on over 100 crystals, our DFT code's and VASP's mean charges of an element differed by 0.01 e in the median, and by about 0.3 e at most, in perchlorates, where our DFT code's match a calculation with all the electrons."}, "notes": ["Sites are numbered by element in the order of the structure's list, and are given only where an element's atoms differ by 0.05 e or more.", "A Bader charge is not an oxidation state: in a salt it's usually smaller, and in an alloy it also counts how the atoms share the space.", "Our own script averages the atoms' charges, and gives any maximum of the density on a bond between two like atoms of a non-metal or metalloid to those atoms.", "Electrons between the atoms, as in an electride, count as an atom's unless the density has a maximum there.", "The values leave out spin–orbit coupling."], "caution": "The crystal's structure or ground state is in some doubt; see the notes after the results.", "structure": {"cell": {"a": 16.224, "c": 7.805}, "sites": [["La", "3a", 0, 0, 0], ["La", "18f", 0.0491, 0.1831, 0.266], ["Sn", "3b", 0, 0, 0.5], ["Cl", "18f", 0.051, 0.5995, 0.1548], ["Cl", "18f", 0.0528, 0.1957, 0.8786]], "relaxed_in": "r²SCAN+rVV10", "starting_structure": "a guess, made by putting other elements into a known structure and scaling its cell"}, "values": {"mean_charges_e": {"La": 1.57, "Sn": -1.73, "Cl": -0.77}, "charges_of_unlike_sites_e": {"La1": 0.64, "La2": 1.73}, "mean_basin_volumes_Å3": {"La": 23.1, "Sn": 41.3, "Cl": 31.5}}, "ground_state": {"method": "r²SCAN+rVV10", "program": "our DFT code", "energy_above_hull_meV_per_atom": 87, "magnetic_order": "none", "kind_of_order_is_decided_in_this_method": false}, "notes_on_the_results": {"notes": ["The remaining notes are on the crystal's structure and ground state.", "The crystal's relaxation moved far from the starting structure.", "A rougher run with a net moment of 2 μB held in the primitive cell lay 8.8 meV per atom lower, so a state with moments probably lies lower."]}, "run_times": {"this_property": ["Our DFT code, r²SCAN+rVV10 single point with Bader charges (20 atoms, 135 k-points): 25 s on 16 vCPUs (Intel Xeon)."]}}